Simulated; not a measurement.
{"material": "Fm-3m CrN(100) on Fm-3m BaSe(100)", "family": "junctions of semiconductors and insulators", "design": {"substrate": "BaSe", "film": "CrN", "fit": 1}, "method": "One abrupt interface between two stoichiometric slabs in vacuum, at 0 K, with the film strained to the substrate. Indices are on the axes of each space group's standard setting. Each crystal was relaxed beforehand in r²SCAN+rVV10 in VASP. The learned potential PET-MAD ranked its faces and endings, and with D3 chose the arrangement, and but for magnetic metals and some other magnets set the film's thinning and inner displacements and each slab's far face, which DFT holds as they are. r²SCAN+rVV10 in our DFT code (PAW, 480 eV, dipole correction) relaxed up to 6 Å on each side of the interface, and the same atoms of each slab alone, for up to three pairs of endings. The values are those of the pair with the highest work of separation less the cost of its two cuts, which is the potential's less what the bare slabs gain in DFT. Band edges are those of the unstrained bulk crystals in HSE06, plus any spin–orbit shift from r²SCAN in VASP, lined up by the atoms' potentials in each slab's middle, and followed to the interface along any field there.", "check_against_measurements": {"summary": "The valence offsets were compared with published measurements on 103 pairs, whatever face was measured, and the conduction offsets on 40, many of them derived from measured gaps. They were 0.91 and 0.93 eV off (root mean square). Half of the valence offsets were within 0.38 eV, but 19 missed by over 1 eV, and the worst by 3.9 eV. Sorted afterwards, those with a face that is said to be made neutral by a partly filled plane, or with a warning of a field, did no better than predicting no change, and those with a gap of over 6 eV were about 1.2 eV off. The work and the dipole are unchecked. About a fifth of the library was added after this comparison: most of its magnets, ordered alloys and semimetals, every crystal of over 24 atoms, and those with Pr, Nd or a noble gas.", "properties": {"valence offset": {"bar": "missed, with a mean error in a change of 0.92 eV, against a bar of 0.35 and 1.76 for predicting no change", "least_change_taken_as_resolved": "0.95 eV"}, "conduction offset": {"bar": "missed, with a mean error in a change of 0.70 eV, against a bar of 0.35 and 1.42 for predicting no change", "least_change_taken_as_resolved": "0.95 eV"}}}, "known_limit": "Our DFT code often warns that a k-mesh, which is shifted off Γ, lacks the crystal's symmetry. For 107 bulk crystals with that warning, the HSE06 gaps were within 0.1 eV of VASP's. Its effect on the slabs is untested.", "warnings": ["Real CrN has another antiferromagnetic order than this one.", "HSE06 can miss a magnet's gap by over 1 eV. It makes those of iron(III)'s and chromium(III)'s oxides too wide, and those of manganese(II)'s compounds too narrow.", "Nothing tests how far the two crystals would react in time, or whether this interface could be grown. Other faces, endings or oxygen contents can give very different values."], "substrate": {"formula": "BaSe", "space_group": "Fm-3m", "lattice_lengths_A": [6.609, 6.609, 6.609], "face": "(100)", "cells_in_the_ending": 1, "outer_planes_before_relaxing": "BaSe, BaSe at 3.3 Å", "on_the_relaxed_bare_face": "each element's outermost atom lies at a depth of 0.0 Å for Se and 0.0 Å for Ba", "hse06_gap_eV": 2.67, "r2scan_rvv10_gap_without_spin_orbit_coupling_eV": 2.31, "spin_orbit_coupling_included": true, "bare_ionisation_energy_eV": 4.77, "bare_electron_affinity_eV": 2.1}, "film": {"formula": "CrN", "space_group": "Fm-3m", "lattice_lengths_A": [4.15, 4.15, 4.15], "face": "(100)", "cells_in_the_ending": 1, "outer_planes_before_relaxing": "Cr₂N₂, Cr₂N₂ at 2.1 Å", "on_the_relaxed_bare_face": "each element's outermost atom lies at a depth of 0.0 Å for N and 0.1 Å for Cr", "space_group_note": "The group is that without the spins. The cell was relaxed in a magnetic order of lower symmetry.", "note": "The lattice lengths are the unstrained crystal's, and the bare levels the strained film's.", "hse06_gap_eV": 1.62, "r2scan_rvv10_gap_without_spin_orbit_coupling_eV": 0.29, "spin_orbit_coupling_included": false, "bare_ionisation_energy_eV": 4.97, "bare_electron_affinity_eV": 3.35}, "fit": "5 cells of CrN(100) on 4 of BaSe(100), with [01-3] along [001], in 87.4 Å² and 268 atoms; the film is strained by +2.5% and −1.0% in the plane and −0.9% along its normal", "values": {"valence_offset_eV": 0.56, "conduction_offset_eV": -0.49, "work_of_separation_J_per_m2": 0.68, "shortest_distance_across_A": 2.76, "interface_dipole_eV": 0.76, "alignment": "straddling (type I), with the lower conduction edge in CrN and the higher valence edge in CrN"}, "standard_errors": {}, "definitions": {"valence_offset_eV": "The film's valence edge less the substrate's.", "conduction_offset_eV": "The film's conduction edge less the substrate's.", "work_of_separation_J_per_m2": "The energy to part the interface into two relaxed slabs, with the film still strained.", "shortest_distance_across_A": "The shortest distance between an atom of the substrate and one of the film.", "interface_dipole_eV": "How far joining raises the film's levels against the substrate's, from where a common vacuum level puts them."}, "search": ["the learned potential PET-MAD, with D3's dispersion, relaxed 32 placings, and has a work of separation of 0.52 J/m² for this one", "BaSe ends, before relaxing and in one cell of its face, in BaSe, BaSe at 3.3 Å", "CrN ends, before relaxing and in one cell of its face, in Cr₂N₂, Cr₂N₂ at 2.1 Å", "the potential has no spin, and was given Al in place of Cr", "in the search, magnetic CrN kept its bulk's structure throughout"], "other_endings": [], "bonding": "shortest distance across 2.76 Å (Cr–Se, the film's atom first); contacts within 1.17 times their covalent radii and 0.7 Å of both atoms' shortest: Cr–Se 2.3 per nm² at 2.76 Å, N–Ba 6.9 per nm² at 3.01–3.34 Å, Cr–Ba 9.2 per nm² at 3.24–3.55 Å", "magnetism": ["bulk CrN is antiferromagnetic, with 2.8 µB on Cr, which came lowest from 3 collinear starts in VASP's r²SCAN before it was relaxed, by 23 meV for each magnetic atom; longer and non-collinear orders weren't tried, and the real crystal's may differ", "in our DFT code's spheres, which differ from VASP's, its magnetic atoms nearest the interface have 2.2 to 2.5 µB on Cr, against 2.3 µB on Cr at the bare face; inside the slab they have 2.3 to 2.4 µB on Cr", "CrN's cells are counted as magnetic ones, and its slab's moments needn't cancel", "with spins started as in the bulk, the joined cell has 0.0 µB, and its parts 0.0"], "moments_of_the_structures_atoms_bohr_magnetons": [-0.0, -0.0, 0.0, -0.0, -0.0, 0.0, 0.0, -0.0, -0.0, -0.0, 0.0, -0.01, -0.0, -0.0, 0.0, -0.0, -0.0, 0.0, 0.0, -0.0, -0.0, 0.0, -0.0, -0.02, 0.0, -0.0, -0.0, 0.0, 0.0, -0.0, -0.0, 0.0, 0.0, 0.0, -0.0, 0.01, 0.0, 0.0, -0.0, 0.0, 0.0, -0.0, -0.0, 0.0, 0.0, -0.0, 0.0, 0.02, 2.42, 0.0, -2.42, -0.0, 2.35, 0.04, -2.35, -0.04, 2.36, -0.0, -2.36, 0.0, 2.36, -0.0, -2.36, 0.0, 2.36, 0.0, -2.36, -0.0, 2.36, 0.0, -2.36, -0.0, 2.36, -0.0, -2.36, -0.0, 2.36, 0.0, -2.36, 0.0, 2.36, -0.0, -2.36, 0.01, 2.34, -0.03, -2.33, 0.03, 2.33, 0.0, -2.47, 0.01, 2.42, 0.0, -2.42, -0.0, 2.35, 0.04, -2.35, -0.04, 2.36, -0.0, -2.36, 0.0, 2.36, -0.0, -2.36, 0.0, 2.36, 0.0, -2.36, -0.0, 2.36, 0.0, -2.36, 0.0, 2.36, 0.0, -2.36, -0.0, 2.36, 0.0, -2.33, -0.0, 2.35, 0.0, -2.35, 0.0, 2.23, -0.04, -2.34, 0.04, 2.27, -0.02, -2.27, 0.01, 2.42, 0.0, -2.42, -0.0, 2.35, 0.04, -2.35, -0.04, 2.36, -0.0, -2.36, 0.0, 2.36, -0.0, -2.36, 0.0, 2.36, 0.0, -2.36, -0.0, 2.36, 0.0, -2.36, -0.0, 2.36, 0.0, -2.36, 0.0, 2.36, -0.0, -2.36, 0.0, 2.36, -0.01, -2.39, 0.0, 2.33, -0.03, -2.34, 0.03, 2.47, -0.01, -2.24, 0.0, 2.42, 0.0, -2.42, -0.0, 2.35, 0.04, -2.35, -0.04, 2.36, -0.0, -2.36, 0.0, 2.36, -0.0, -2.36, 0.0, 2.36, 0.0, -2.36, -0.0, 2.36, 0.0, -2.36, -0.0, 2.36, 0.0, -2.36, 0.0, 2.33, 0.0, -2.36, -0.0, 2.35, -0.01, -2.36, -0.0, 2.33, -0.03, -2.23, 0.04, 2.27, -0.01, -2.33, -0.0, 2.42, 0.0, -2.42, -0.0, 2.35, 0.04, -2.35, -0.04, 2.36, -0.0, -2.36, 0.0, 2.36, -0.0, -2.36, 0.0, 2.36, 0.0, -2.36, -0.0, 2.36, -0.0, -2.36, -0.0, 2.36, -0.0, -2.36, -0.0, 2.36, -0.0, -2.36, -0.0, 2.39, -0.0, -2.35, 0.01, 2.34, -0.04, -2.33, 0.03, 2.24, -0.0, -2.27, 0.02], "structure": {"cell_A": [[4.673, 4.673, 0.0], [-9.347, 9.347, 0.0], [0.0, 0.0, 53.76]], "symbols": "Ba Se Ba Se Ba Se Ba Se Ba Se Ba Se Ba Se Ba Se Ba Se Ba Se Ba Se Ba Se Ba Se Ba Se Ba Se Ba Se Ba Se Ba Se Ba Se Ba Se Ba Se Ba Se Ba Se Ba Se Cr N Cr N Cr N Cr N Cr N Cr N Cr N Cr N Cr N Cr N Cr N Cr N Cr N Cr N Cr N Cr N Cr N Cr N Cr N Cr N Cr N Cr N Cr N Cr N Cr N Cr N Cr N Cr N Cr N Cr N Cr N Cr N Cr N Cr N Cr N Cr N Cr N Cr N Cr N Cr N Cr N Cr N Cr N Cr N Cr N Cr N Cr N Cr N Cr N Cr N Cr N Cr N Cr N Cr N Cr N Cr N Cr N Cr N Cr N Cr N Cr N Cr N Cr N Cr N Cr N Cr N Cr N Cr N Cr N Cr N Cr N Cr N Cr N Cr N Cr N Cr N Cr N Cr N Cr N Cr N Cr N Cr N Cr N Cr N Cr N Cr N Cr N Cr N Cr N Cr N Cr N Cr N Cr N Cr N Cr N Cr N Cr N Cr N Cr N Cr N Cr N Cr N Cr N Cr N Cr N Cr N Cr N Cr N Cr N Cr N", "substrate_atoms": 48, "positions_from_the_learned_potential_A": [[-2.33, 7.01, 6.78], [-4.67, 4.68, 6.76], [-4.67, 4.68, 10.01], [-2.34, 7.02, 10.02], [-2.34, 7.01, 13.33], [-4.67, 4.67, 13.33], [-4.67, 4.67, 16.64], [-2.34, 7.01, 16.64], [-2.35, 7.0, 19.92], [-0.02, 9.34, 19.93], [-0.02, 9.31, 23.18], [-2.34, 6.97, 23.14], [-7.01, 7.01, 6.78], [-4.67, 9.35, 6.76], [-4.67, 9.35, 10.01], [-7.01, 7.02, 10.02], [-2.34, 11.68, 13.33], [-4.67, 9.35, 13.33], [-4.67, 9.35, 16.64], [-2.34, 11.68, 16.64], [-7.02, 7.02, 19.97], [-4.67, 9.35, 19.93], [-4.69, 9.38, 23.17], [-2.37, 11.71, 23.27], [2.34, 2.34, 6.78], [0.0, 0.01, 6.76], [0.0, 0.01, 10.01], [2.34, 2.34, 10.02], [-7.01, 11.68, 13.33], [0.0, 0.0, 13.33], [0.0, 0.0, 16.64], [-7.01, 11.68, 16.64], [2.33, 2.33, 19.93], [4.66, 4.67, 19.94], [-4.69, 13.99, 23.19], [-7.01, 11.64, 23.15], [-2.33, 2.34, 6.78], [0.0, 4.68, 6.76], [0.0, 4.68, 10.01], [-2.34, 2.34, 10.02], [2.34, 7.01, 13.33], [-0.0, 4.67, 13.33], [-0.0, 4.67, 16.64], [-2.34, 2.34, 16.64], [2.33, 7.01, 19.98], [0.0, 4.67, 19.94], [-0.02, 4.7, 23.17], [-2.37, 2.37, 23.27], [-4.52, 5.18, 47.0], [-2.65, 4.25, 47.0], [-1.72, 6.12, 47.0], [-0.78, 7.99, 47.0], [-2.55, 4.28, 44.95], [-1.61, 6.15, 44.95], [-0.68, 8.02, 44.95], [-4.42, 5.22, 44.95], [-1.51, 6.19, 42.89], [-0.58, 8.06, 42.89], [-4.32, 5.25, 42.89], [-2.45, 4.32, 42.89], [-0.48, 8.09, 40.84], [-4.21, 5.28, 40.84], [-2.35, 4.35, 40.84], [-1.41, 6.22, 40.84], [-4.11, 5.32, 38.78], [-2.24, 4.38, 38.78], [-1.31, 6.25, 38.78], [-0.37, 8.12, 38.78], [-2.14, 4.42, 36.73], [-1.21, 6.29, 36.73], [-0.27, 8.16, 36.73], [-4.01, 5.35, 36.73], [-1.11, 6.32, 34.67], [-0.17, 8.19, 34.67], [-3.91, 5.39, 34.67], [-2.04, 4.45, 34.67], [-0.07, 8.22, 32.62], [-3.81, 5.42, 32.62], [-1.94, 4.49, 32.62], [-1.0, 6.36, 32.62], [-3.71, 5.45, 30.56], [-1.84, 4.52, 30.56], [-0.9, 6.39, 30.56], [0.03, 8.26, 30.56], [-1.74, 4.55, 28.51], [-0.8, 6.42, 28.51], [0.13, 8.29, 28.51], [-3.61, 5.49, 28.51], [-0.7, 6.46, 26.45], [0.23, 8.33, 26.45], [-2.57, 2.72, 26.45], [-1.63, 4.59, 26.45], [-5.45, 7.99, 47.0], [-3.58, 7.05, 47.0], [-2.65, 8.92, 47.0], [-1.72, 10.79, 47.0], [-3.48, 7.09, 44.95], [-2.55, 8.96, 44.95], [-1.61, 10.83, 44.95], [-5.35, 8.02, 44.95], [-2.45, 8.99, 42.89], [-6.19, 6.19, 42.89], [-5.25, 8.06, 42.89], [-3.38, 7.12, 42.89], [-6.08, 6.22, 40.84], [-5.15, 8.09, 40.84], [-3.28, 7.15, 40.84], [-2.35, 9.02, 40.84], [-5.05, 8.12, 38.78], [-3.18, 7.19, 38.78], [-2.24, 9.06, 38.78], [-5.98, 6.25, 38.78], [-3.08, 7.22, 36.73], [-2.14, 9.09, 36.73], [-5.88, 6.29, 36.73], [-4.95, 8.16, 36.73], [-2.04, 9.13, 34.67], [-5.78, 6.32, 34.67], [-4.84, 8.19, 34.67], [-2.98, 7.26, 34.67], [-5.68, 6.36, 32.62], [-4.74, 8.22, 32.62], [-2.87, 7.29, 32.62], [-1.94, 9.16, 32.62], [-4.64, 8.26, 30.56], [-2.77, 7.32, 30.56], [-1.84, 9.19, 30.56], [-5.58, 6.39, 30.56], [-2.67, 7.36, 28.51], [-1.74, 9.23, 28.51], [-5.48, 6.42, 28.51], [-4.54, 8.29, 28.51], [-1.63, 9.26, 26.45], [-5.37, 6.46, 26.45], [-3.5, 5.52, 26.45], [-2.57, 7.39, 26.45], [-6.39, 10.79, 47.0], [-4.52, 9.86, 47.0], [-3.58, 11.73, 47.0], [-7.32, 8.92, 47.0], [-4.42, 9.89, 44.95], [-3.48, 11.76, 44.95], [-7.22, 8.96, 44.95], [-6.29, 10.83, 44.95], [-3.38, 11.79, 42.89], [-7.12, 8.99, 42.89], [-6.19, 10.86, 42.89], [-4.32, 9.92, 42.89], [-7.02, 9.02, 40.84], [-6.08, 10.89, 40.84], [-4.21, 9.96, 40.84], [-3.28, 11.83, 40.84], [-5.98, 10.93, 38.78], [-4.11, 9.99, 38.78], [-3.18, 11.86, 38.78], [-6.92, 9.06, 38.78], [-4.01, 10.03, 36.73], [-3.08, 11.9, 36.73], [-6.82, 9.09, 36.73], [-5.88, 10.96, 36.73], [-2.98, 11.93, 34.67], [-6.71, 9.13, 34.67], [-5.78, 10.99, 34.67], [-3.91, 10.06, 34.67], [-6.61, 9.16, 32.62], [-5.68, 11.03, 32.62], [-3.81, 10.09, 32.62], [-2.87, 11.96, 32.62], [-5.58, 11.06, 30.56], [-3.71, 10.13, 30.56], [-2.77, 12.0, 30.56], [-6.51, 9.19, 30.56], [-3.61, 10.16, 28.51], [-7.34, 7.36, 28.51], [-6.41, 9.23, 28.51], [-5.48, 11.1, 28.51], [-7.24, 7.39, 26.45], [-6.31, 9.26, 26.45], [-4.44, 8.33, 26.45], [-3.5, 10.2, 26.45], [2.02, 4.25, 47.0], [-5.45, 12.66, 47.0], [0.15, 0.51, 47.0], [1.09, 2.38, 47.0], [-5.35, 12.69, 44.95], [0.26, 0.54, 44.95], [1.19, 2.41, 44.95], [2.12, 4.28, 44.95], [0.36, 0.58, 42.89], [1.29, 2.45, 42.89], [2.23, 4.32, 42.89], [-5.25, 12.73, 42.89], [1.39, 2.48, 40.84], [2.33, 4.35, 40.84], [-5.15, 12.76, 40.84], [0.46, 0.61, 40.84], [2.43, 4.38, 38.78], [-5.05, 12.8, 38.78], [0.56, 0.65, 38.78], [1.49, 2.51, 38.78], [-4.95, 12.83, 36.73], [0.66, 0.68, 36.73], [1.6, 2.55, 36.73], [2.53, 4.42, 36.73], [-8.58, 10.06, 34.67], [1.7, 2.58, 34.67], [2.63, 4.45, 34.67], [-4.84, 12.86, 34.67], [1.8, 2.62, 32.62], [2.73, 4.49, 32.62], [-4.74, 12.9, 32.62], [-8.48, 10.09, 32.62], [2.84, 4.52, 30.56], [-4.64, 12.93, 30.56], [-8.38, 10.13, 30.56], [1.9, 2.65, 30.56], [-4.54, 12.97, 28.51], [-8.28, 10.16, 28.51], [2.0, 2.68, 28.51], [2.94, 4.55, 28.51], [-8.18, 10.2, 26.45], [2.1, 2.72, 26.45], [-5.37, 11.13, 26.45], [-4.44, 13.0, 26.45], [1.09, 7.05, 47.0], [2.96, 6.12, 47.0], [-0.78, 3.31, 47.0], [0.15, 5.18, 47.0], [3.06, 6.15, 44.95], [-0.68, 3.35, 44.95], [0.26, 5.22, 44.95], [1.19, 7.09, 44.95], [-0.58, 3.38, 42.89], [0.36, 5.25, 42.89], [1.29, 7.12, 42.89], [-1.51, 1.51, 42.89], [0.46, 5.28, 40.84], [1.39, 7.15, 40.84], [-1.41, 1.55, 40.84], [-0.48, 3.42, 40.84], [1.49, 7.19, 38.78], [-1.31, 1.58, 38.78], [-0.37, 3.45, 38.78], [0.56, 5.32, 38.78], [-1.21, 1.61, 36.73], [-0.27, 3.48, 36.73], [0.66, 5.35, 36.73], [1.6, 7.22, 36.73], [-0.17, 3.52, 34.67], [0.76, 5.39, 34.67], [1.7, 7.26, 34.67], [-1.11, 1.65, 34.67], [0.86, 5.42, 32.62], [1.8, 7.29, 32.62], [-1.0, 1.68, 32.62], [-0.07, 3.55, 32.62], [1.9, 7.32, 30.56], [-0.9, 1.72, 30.56], [0.03, 3.58, 30.56], [0.97, 5.45, 30.56], [-0.8, 1.75, 28.51], [0.13, 3.62, 28.51], [1.07, 5.49, 28.51], [-2.67, 2.68, 28.51], [0.23, 3.65, 26.45], [1.17, 5.52, 26.45], [3.04, 4.59, 26.45], [-0.7, 1.78, 26.45]], "relaxed_positions_A": [[-2.33, 7.01, 6.78], [-4.67, 4.68, 6.76], [-4.67, 4.68, 10.01], [-2.34, 7.02, 10.02], [-2.34, 7.01, 13.33], [-4.67, 4.67, 13.33], [-4.67, 4.67, 16.64], [-2.34, 7.01, 16.64], [-2.32, 6.99, 19.94], [-0.0, 9.35, 19.95], [-0.01, 9.32, 23.25], [-2.25, 6.92, 23.21], [-7.01, 7.01, 6.78], [-4.67, 9.35, 6.76], [-4.67, 9.35, 10.01], [-7.01, 7.02, 10.02], [-2.34, 11.68, 13.33], [-4.67, 9.35, 13.33], [-4.67, 9.35, 16.64], [-2.34, 11.68, 16.64], [-7.0, 7.02, 19.96], [-4.64, 9.34, 19.95], [-4.63, 9.35, 23.23], [-2.35, 11.74, 23.26], [2.34, 2.34, 6.78], [0.0, 0.01, 6.76], [0.0, 0.01, 10.01], [2.34, 2.34, 10.02], [-7.01, 11.68, 13.33], [0.0, 0.0, 13.33], [0.0, 0.0, 16.64], [-7.01, 11.68, 16.64], [2.35, 2.32, 19.94], [4.67, 4.68, 19.95], [-4.68, 13.99, 23.25], [-6.93, 11.6, 23.21], [-2.33, 2.34, 6.78], [0.0, 4.68, 6.76], [0.0, 4.68, 10.01], [-2.34, 2.34, 10.02], [2.34, 7.01, 13.33], [0.0, 4.67, 13.33], [0.0, 4.67, 16.64], [-2.34, 2.34, 16.64], [2.34, 7.02, 19.96], [0.03, 4.66, 19.95], [0.04, 4.67, 23.23], [-2.35, 2.4, 23.26], [-4.52, 5.19, 46.71], [-2.65, 4.25, 46.71], [-1.71, 6.12, 46.71], [-0.78, 7.99, 46.71], [-2.54, 4.28, 44.65], [-1.61, 6.15, 44.65], [-0.67, 8.02, 44.65], [-4.41, 5.22, 44.65], [-1.51, 6.19, 42.6], [-0.57, 8.06, 42.6], [-4.31, 5.25, 42.6], [-2.44, 4.32, 42.6], [-0.47, 8.09, 40.54], [-4.21, 5.29, 40.54], [-2.34, 4.35, 40.54], [-1.41, 6.22, 40.54], [-4.11, 5.32, 38.49], [-2.24, 4.39, 38.49], [-1.3, 6.26, 38.49], [-0.37, 8.12, 38.49], [-2.14, 4.42, 36.43], [-1.2, 6.29, 36.43], [-0.27, 8.16, 36.43], [-4.01, 5.35, 36.43], [-1.1, 6.32, 34.38], [-0.17, 8.19, 34.38], [-3.91, 5.39, 34.38], [-2.04, 4.45, 34.38], [-0.07, 8.23, 32.32], [-3.8, 5.42, 32.32], [-1.93, 4.49, 32.32], [-1.0, 6.36, 32.32], [-3.71, 5.45, 30.27], [-1.84, 4.52, 30.27], [-0.9, 6.39, 30.26], [0.03, 8.26, 30.26], [-1.74, 4.54, 28.18], [-0.82, 6.41, 28.16], [0.15, 8.29, 28.15], [-3.64, 5.47, 28.18], [-0.76, 6.49, 26.17], [0.19, 8.35, 26.09], [-2.55, 2.69, 25.99], [-1.63, 4.58, 26.12], [-5.45, 7.99, 46.71], [-3.58, 7.05, 46.71], [-2.65, 8.92, 46.71], [-1.71, 10.79, 46.71], [-3.48, 7.09, 44.65], [-2.54, 8.96, 44.65], [-1.61, 10.83, 44.65], [-5.35, 8.02, 44.65], [-2.44, 8.99, 42.6], [-6.18, 6.19, 42.6], [-5.25, 8.06, 42.6], [-3.38, 7.12, 42.6], [-6.08, 6.22, 40.54], [-5.15, 8.09, 40.54], [-3.28, 7.16, 40.54], [-2.34, 9.03, 40.54], [-5.04, 8.12, 38.49], [-3.17, 7.19, 38.49], [-2.24, 9.06, 38.49], [-5.98, 6.26, 38.49], [-3.07, 7.22, 36.43], [-2.14, 9.09, 36.43], [-5.88, 6.29, 36.43], [-4.94, 8.16, 36.43], [-2.04, 9.13, 34.38], [-5.78, 6.32, 34.38], [-4.84, 8.19, 34.38], [-2.97, 7.26, 34.38], [-5.67, 6.36, 32.32], [-4.74, 8.23, 32.32], [-2.87, 7.29, 32.32], [-1.93, 9.16, 32.32], [-4.64, 8.26, 30.28], [-2.77, 7.32, 30.31], [-1.83, 9.19, 30.28], [-5.58, 6.39, 30.27], [-2.65, 7.36, 28.26], [-1.77, 9.22, 28.2], [-5.48, 6.42, 28.2], [-4.58, 8.28, 28.21], [-1.69, 9.27, 26.25], [-5.37, 6.43, 26.15], [-3.43, 5.56, 26.23], [-2.6, 7.41, 26.29], [-6.38, 10.79, 46.71], [-4.52, 9.86, 46.71], [-3.58, 11.73, 46.71], [-7.32, 8.92, 46.71], [-4.41, 9.89, 44.65], [-3.48, 11.76, 44.65], [-7.22, 8.96, 44.65], [-6.28, 10.83, 44.65], [-3.38, 11.8, 42.6], [-7.12, 8.99, 42.6], [-6.18, 10.86, 42.6], [-4.31, 9.93, 42.6], [-7.01, 9.03, 40.54], [-6.08, 10.89, 40.54], [-4.21, 9.96, 40.54], [-3.28, 11.83, 40.54], [-5.98, 10.93, 38.49], [-4.11, 9.99, 38.49], [-3.17, 11.86, 38.49], [-6.91, 9.06, 38.49], [-4.01, 10.03, 36.43], [-3.07, 11.9, 36.43], [-6.81, 9.09, 36.43], [-5.88, 10.96, 36.43], [-2.97, 11.93, 34.38], [-6.71, 9.13, 34.38], [-5.78, 11.0, 34.38], [-3.91, 10.06, 34.38], [-6.61, 9.16, 32.32], [-5.67, 11.03, 32.32], [-3.8, 10.1, 32.32], [-2.87, 11.96, 32.32], [-5.58, 11.06, 30.26], [-3.71, 10.13, 30.26], [-2.78, 11.99, 30.25], [-6.52, 9.19, 30.27], [-3.61, 10.18, 28.18], [-7.37, 7.35, 28.14], [-6.42, 9.21, 28.18], [-5.49, 11.09, 28.16], [-7.23, 7.37, 25.99], [-6.31, 9.26, 26.12], [-4.44, 8.29, 26.28], [-3.55, 10.16, 26.11], [2.03, 4.25, 46.71], [-5.45, 12.66, 46.71], [0.16, 0.51, 46.71], [1.09, 2.38, 46.71], [-5.35, 12.7, 44.65], [0.26, 0.55, 44.65], [1.19, 2.41, 44.65], [2.13, 4.28, 44.65], [0.36, 0.58, 42.6], [1.3, 2.45, 42.6], [2.23, 4.32, 42.6], [-5.25, 12.73, 42.6], [1.4, 2.48, 40.54], [2.33, 4.35, 40.54], [-5.15, 12.76, 40.54], [0.46, 0.61, 40.54], [2.43, 4.39, 38.49], [-5.04, 12.8, 38.49], [0.56, 0.65, 38.49], [1.5, 2.52, 38.49], [-4.94, 12.83, 36.43], [0.67, 0.68, 36.43], [1.6, 2.55, 36.43], [2.54, 4.42, 36.43], [-8.58, 10.06, 34.38], [1.7, 2.58, 34.38], [2.64, 4.45, 34.38], [-4.84, 12.87, 34.38], [1.8, 2.62, 32.32], [2.74, 4.49, 32.32], [-4.74, 12.9, 32.32], [-8.48, 10.1, 32.32], [2.84, 4.52, 30.28], [-4.64, 12.93, 30.26], [-8.38, 10.12, 30.27], [1.9, 2.65, 30.3], [-4.53, 12.96, 28.15], [-8.31, 10.14, 28.18], [2.02, 2.69, 28.26], [2.9, 4.55, 28.2], [-8.1, 10.24, 26.23], [2.07, 2.73, 26.29], [-5.43, 11.17, 26.17], [-4.48, 13.02, 26.09], [1.09, 7.05, 46.71], [2.96, 6.12, 46.71], [-0.78, 3.32, 46.71], [0.16, 5.19, 46.71], [3.06, 6.15, 44.65], [-0.67, 3.35, 44.65], [0.26, 5.22, 44.65], [1.19, 7.09, 44.65], [-0.57, 3.38, 42.6], [0.36, 5.25, 42.6], [1.3, 7.12, 42.6], [-1.51, 1.51, 42.6], [0.46, 5.29, 40.54], [1.4, 7.16, 40.54], [-1.41, 1.55, 40.54], [-0.47, 3.42, 40.54], [1.5, 7.19, 38.49], [-1.3, 1.58, 38.49], [-0.37, 3.45, 38.49], [0.56, 5.32, 38.49], [-1.2, 1.62, 36.43], [-0.27, 3.48, 36.43], [0.67, 5.35, 36.43], [1.6, 7.22, 36.43], [-0.17, 3.52, 34.38], [0.77, 5.39, 34.38], [1.7, 7.26, 34.38], [-1.1, 1.65, 34.38], [0.87, 5.42, 32.32], [1.8, 7.29, 32.32], [-1.0, 1.68, 32.32], [-0.07, 3.55, 32.32], [1.89, 7.32, 30.25], [-0.91, 1.72, 30.27], [0.03, 3.59, 30.28], [0.96, 5.46, 30.26], [-0.81, 1.75, 28.2], [0.09, 3.61, 28.21], [1.06, 5.51, 28.18], [-2.7, 2.68, 28.14], [0.23, 3.62, 26.28], [1.12, 5.49, 26.11], [2.99, 4.59, 26.25], [-0.69, 1.76, 26.15]], "largest_force_eV_per_A": 0.072}, "run_times": ["structure search with the learned potential PET-MAD and D3 (268 atoms): 186 s on 16 vCPUs (AMD EPYC).", "r²SCAN+rVV10 potentials and edges of a bulk crystal in our DFT code, 2 runs (2 to 4 atoms): 5 to 7 s each on 16 vCPUs (AMD EPYC, Intel Xeon).", "HSE06 band edges of a bulk crystal in our DFT code, 2 runs (2 to 4 atoms): 6 to 26 s each on 16 vCPUs (AMD EPYC, Intel Xeon).", "r²SCAN+rVV10 relaxation of a slab in our DFT code, 3 runs (220 to 268 atoms): 956 to 4,002 s each on 60 vCPUs (AMD EPYC, Intel Xeon).", "r²SCAN+rVV10 single point of a slab in our DFT code, 2 runs (220 to 268 atoms): 298 to 797 s each on 60 vCPUs (Intel Xeon).", "r²SCAN+rVV10 relaxation of a slab in our DFT code (48 atoms): 61 s on 16 vCPUs (Intel Xeon).", "r²SCAN+rVV10 single point of a slab in our DFT code (48 atoms): 53 s on 16 vCPUs (Intel Xeon)."]}